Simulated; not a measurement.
{"formula": "ScMn3Pt12", "space_group": "P4/mmm", "property": "magnetic ground state among collinear orders", "method": {"name": "r²SCAN", "program": "dft", "known_error": "On metals of V to Ni other than oxides and halides in our tests, it told rightly whether a magnet has a net moment or is an antiferromagnet in 82 of 96, made strong magnets' net moments 14% too large on average, and gave moments to 13 of 22 that have no magnetic order. Its competing phases and elements may have used any of our builds. Put on one zero, their energies agreed within 0.13 meV per atom in nine of ten, but about one magnetic run in fifty ended in another state."}, "notes": ["The moments are spins alone, and a site's is that within a sphere whose radius is about 0.4 of its atom's shortest bond.", "A label such as Mn1 counts that element's sites, in the structure's order.", "The values with spin–orbit coupling rest on a further run, with no atom moved and the spins started along c. All the others leave it out.", "The polarisation is averaged over about 0.1 eV.", "Moments that are too large can reverse the polarisation's sign, as they do in iron.", "In our tests r²SCAN made most magnetic metals' net moments too large, a few by over half. A weak moment can be several times too large, and even a large one may not be real."], "caution": "Some of these results are doubtful; see the notes after them.", "values": {"magnetic_order": "ferromagnetic", "kind_of_order_is_decided_in_this_method": false, "net_moment_μB_per_formula_unit": 13.69, "magnetisation_T": 0.66, "site_moments_μB": {"Sc": -0.04, "Mn1": 4.05, "Mn2": 4.08, "Pt1": 0.03, "Pt2": 0.23, "Pt3": 0.15, "Pt4": 0.09, "Pt5": 0.21}, "spin_polarisation_at_fermi_level_percent": 17, "with_spin_orbit": {"sizes_of_spin_moments_μB": {"Mn": 4.06, "Pt": {"from": 0.01, "to": 0.19}}, "net_spin_moment_μB_per_formula_unit": 13.3}, "without_it_on_the_same_k_points": {"sizes_of_spin_moments_μB": {"Mn": 4.08, "Pt": {"from": 0.01, "to": 0.21}}, "net_spin_moment_μB_per_formula_unit": 13.39}, "list_of_orders": [{"order": "parallel spins", "energy_meV_per_magnetic_atom": 0}, {"order": "spins opposed in none of the Mn1–Mn2 pairs at 3.88 Å, none of the Mn1–Mn1 pairs at 3.92 Å and all of the Mn2–Mn2 pairs at 7.96 Å", "energy_meV_per_magnetic_atom": 7.6}, {"order": "spins opposed in none of the Mn1–Mn2 pairs at 3.88 Å, 1/4 of the Mn1–Mn1 pairs at 3.92 Å and none of the Mn2–Mn2 pairs at 7.96 Å", "energy_meV_per_magnetic_atom": 40}, {"order": "spins opposed in all of the Mn1–Mn2 pairs at 3.88 Å, none of the Mn1–Mn1 pairs at 3.92 Å and none of the Mn2–Mn2 pairs at 7.96 Å", "energy_meV_per_magnetic_atom": 43}]}, "structure": {"cell": {"a": 3.928, "c": 15.709}, "sites": [["Sc", "1a", 0, 0, 0], ["Mn", "1b", 0, 0, 0.5], ["Mn", "2g", 0, 0, 0.2532], ["Pt", "1c", 0.5, 0.5, 0], ["Pt", "1d", 0.5, 0.5, 0.5], ["Pt", "2h", 0.5, 0.5, 0.252], ["Pt", "4i", 0, 0.5, 0.1282], ["Pt", "4i", 0, 0.5, 0.3763]], "relaxed_in": "r²SCAN", "starting_structure": "a guess, made by putting other elements into another crystal's structure, and relaxing or resizing it with learned potentials"}, "ground_state": {"method": "r²SCAN", "program": "dft", "energy_above_hull_meV_per_atom": 3}, "notes_on_the_results": {"notes": ["By their coarse meshes of k-points, the list's energies can be several meV off.", "The magnetic order is undecided, since the lowest states are too close to rank with confidence. One of them has opposed spins and no net moment, and the values are for another.", "This is the lowest state found from 14 collinear starts. The list's distances and energies, per Mn, are from rougher runs with fewer k-points, on the structure relaxed from parallel spins. With the two compared states relaxed and with the full k-points, the best other state lies 2.7 meV per Mn higher. The list leaves out further states, from +44 up."]}}